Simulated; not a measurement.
{"title": "I dissolved in CoSi₂, between its sites and at its vacancies", "series": ["I in silicides, at vacancies", "I in silicides, between the sites", "Light impurities in CoSi₂, at Co vacancies", "Light impurities in CoSi₂, at Si vacancies", "Light impurities in CoSi₂, between the sites"], "method": "Plane-wave PAW DFT in VASP 6.6.1, in a neutral periodic cell of the ideal crystal, of fixed size, with no spin–orbit coupling. The supercells have no spin, though PBEsol tested the guest's main structures for a moment. The learned potentials PET-OMat-S 1.0 and PET-MAD-S 1.6 proposed structures and shaped the optimiser's steps, and give none of the values. r²SCAN relaxed them with quicker settings: a coarse 2×2×2 k-mesh, a smearing of 0.2 eV, a cutoff of 400 eV, and softer PAW datasets, some with fewer semicore shells. Those also gave the guest's force constants, by central differences with the host held still. Its final energies are single points at 500 eV, with the recommended or harder datasets, on a 4×4×4 mesh in the coarse mesh's density (Harris's energy), extrapolated from a smearing of 0.1 eV to none. For those each structure was given any symmetry that it had within 0.1 Å, and stretched to those datasets' lattice, which was relaxed at 800 eV. r²SCAN+rVV10, PBEsol and RPBE gave single points at those structures on the coarse mesh, stretched to each one's own lattice (for r²SCAN+rVV10 only to first order, by the pressure), and take r²SCAN's correction for the mesh and its force constants. Each relaxed its own gases and elements.", "search": "Each potential relaxed the guest from starts all over the crystal and within 2.8 Å of each vacancy, and shook the lowest forms. Forms with a neighbour of another element in the vacancy, and the guest at that neighbour's site, were also sought. r²SCAN screened the unlike low ones by single points, and relaxed the likeliest. A lower form can be missed, and the guest meets no other defect or guest. Twenty random cases were searched again, harder and from another seed but with the same potentials. They gave no lower interstitial, and one trap that was 0.04 eV lower. ", "definitions": "A solution energy is that of putting one guest atom in the crystal, in the lowest form found, and is positive where that costs energy. It's static unless it has the zero-point energies, of the guest and the gas alone. At a vacancy the guest may take the empty site or lie beside it, and the removed atom joins its own pure element (hexagonal close-packed Co; diamond-cubic Si), so those energies are lower in a crystal that is poor in that element, and the sites are not for one equilibrium. A binding energy is that gained when an interstitial guest meets a vacancy that is already there. A solubility is the guests per host atom in equilibrium with 1 bar of each named gas, for an ideal gas and guests that don't meet. Above about −2 it only says how far the guest's activity must fall for the solution to be dilute, and any compound that the guest forms with the host would cap it. Values at a temperature count the guest's own harmonic vibrations and its equivalent places, but not the host's vibrations, expansion, melting or changes of phase, which can be worth a decade or two. A relaxation volume is the defect's swelling of the crystal at a fixed shape: the rise in the cell's pressure times its volume, over the bulk modulus for an even scaling of the perfect crystal. A free crystal's can differ much where the crystal is anisotropic or its atoms shift under pressure, and a small one even in sign. The strain energy is roughly what the even swelling would release, and hasn't been taken off.", "known_errors": "We found no sound measurement for this sort of guest and host, so these values are unchecked. In tests, a still finer mesh moved solution and binding energies by up to 0.07 eV (6%) in eight cases, harder datasets at 600 eV by up to 0.04 eV (1%) in six, and a self-consistent density moved five solution energies by up to 0.03 eV (1%). Seventeen metals' vacancies were within 3% of a second program's. The fine mesh's own correction can be 0.6 eV (20 to 60%), so the other methods, which borrow it, aren't wholly independent. The cell's size wasn't tested. Relaxation volumes come from the coarse mesh, and were up to 12% off for five interstitials, and probably about 20% for copper's vacancy, though one doubtful test gave 50%.", "doubts": ["Some of these results are doubtful; see the notes after them."], "host": {"name": "CoSi₂", "structure": "fluorite", "space_group": "Fm-3m (225)", "r²SCAN lattice constants, Å": [5.314, 5.314, 5.314], "r²SCAN bulk modulus, under a uniform stretch with no relaxation, GPa": 198, "supercell": "192 sites, about 15 Å or more from their images", "formation energy, eV per atom": {"r²SCAN": -0.42, "r²SCAN+rVV10": -0.43, "PBEsol": -0.58, "RPBE": -0.42}, "r²SCAN mean Bader charges, e": {"Co": -1.23, "Si": 0.62}}, "forms": {"as an interstitial": {"solution energy, eV": {"from I₂ gas": {"static": {"r²SCAN": 5.81, "r²SCAN+rVV10": 5.55, "PBEsol": 5.04, "RPBE": 5.56}, "with zero-point energies": {"r²SCAN": 5.83, "r²SCAN+rVV10": 5.58, "PBEsol": 5.06, "RPBE": 5.59}}, "from HI, leaving H₂": {"static": {"r²SCAN": 5.89, "r²SCAN+rVV10": 5.62, "PBEsol": 5.12, "RPBE": 5.6}, "with zero-point energies": {"r²SCAN": 5.91, "r²SCAN+rVV10": 5.64, "PBEsol": 5.14, "RPBE": 5.63}}}, "agreement": "r²SCAN, r²SCAN+rVV10, PBEsol and RPBE put the static solution energy from I₂ gas from 5.04 to 5.81 eV, a spread of 13% of r²SCAN's value.", "log₁₀ of the solubility in this form": {"under I₂": {"100 °C": {"r²SCAN": -83.2, "r²SCAN+rVV10": -79.4, "PBEsol": -72.8, "RPBE": -80.2}, "400 °C": {"r²SCAN": -47.8, "r²SCAN+rVV10": -45.7, "PBEsol": -42.1, "RPBE": -46.4}, "800 °C": {"r²SCAN": -31.4, "r²SCAN+rVV10": -30.0, "PBEsol": -27.8, "RPBE": -30.6}}, "under HI and H₂": {"100 °C": {"r²SCAN": -84.9, "r²SCAN+rVV10": -80.9, "PBEsol": -74.6, "RPBE": -81.4}, "400 °C": {"r²SCAN": -49.0, "r²SCAN+rVV10": -46.8, "PBEsol": -43.3, "RPBE": -47.3}, "800 °C": {"r²SCAN": -32.2, "r²SCAN+rVV10": -30.8, "PBEsol": -28.7, "RPBE": -31.2}}}, "r²SCAN's lowest form": {"form": "The guest is on a site of Co, 0.27 Å from its centre. An atom of Co (2.4 Å from the guest) lies off the sites, or shares one.", "guest's nearest atoms' distances, Å": {"Co": [2.35], "Si": [2.63, 2.63, 2.63, 2.63, 2.9, 2.9, 2.9, 2.9]}, "guest's Bader charge, e": -0.53, "guest's Bader volume, Å³": 23.5, "quanta of the guest's vibrations, meV": [18, 18, 25], "relaxation volume, Å³": 29.0, "strain energy of the fixed cell, eV": 0.22, "atoms around the guest (x y z from it, Å)": "Co 2.35 0.00 0.00; Si -1.35 1.60 -1.60; Si -1.35 -1.60 1.60; Si -1.35 1.60 1.60; Si -1.35 -1.60 -1.60; Si 1.82 1.60 1.60; Si 1.82 -1.60 -1.60; Si 1.82 1.60 -1.60; Si 1.82 -1.60 1.60"}, "other low forms": [{"static energy over that form, eV": {"r²SCAN": 0.05, "r²SCAN+rVV10": 0.01, "PBEsol": 0.07, "RPBE": 0.19}, "in r²SCAN": {"form": "The guest is on a site of Si, 0.11 Å from its centre. An atom of Si (2.6 Å from the guest) stands on a site of Co. An atom of Co (4.3 Å from the guest) lies off the sites, or shares one.", "guest's nearest atoms' distances, Å": {"Co": [2.34, 2.35, 2.36], "Si": [2.62, 2.75, 2.79, 2.8, 2.94, 2.95, 2.96]}, "guest's Bader charge, e": -0.14, "guest's Bader volume, Å³": 20.7, "quanta of the guest's vibrations, meV": [21, 25, 26], "relaxation volume, Å³": 24.2, "strain energy of the fixed cell, eV": 0.15, "atoms around the guest (x y z from it, Å)": "Co 1.30 1.30 -1.44; Co -1.46 1.33 1.27; Co 1.30 -1.44 1.35; Si -1.51 -1.50 -1.52; Si -0.19 0.08 2.75; Si 2.79 -0.04 -0.08; Si -0.07 2.80 -0.08; Si 0.04 -2.94 0.02; Si -2.95 0.05 0.03; Si 0.04 0.05 -2.96"}}, {"static energy over that form, eV": {"r²SCAN": 0.03, "r²SCAN+rVV10": 0.01, "PBEsol": 0.03, "RPBE": 0.08}, "in r²SCAN": {"form": "The guest is on a site of Co, 0.18 Å from its centre. An atom of Co (2.8 Å from the guest) lies off the sites, or shares one.", "guest's nearest atoms' distances, Å": {"Si": [2.67, 2.67, 2.67, 2.67, 2.81, 2.81, 2.81, 2.81], "Co": [2.82]}, "guest's Bader charge, e": -0.64, "guest's Bader volume, Å³": 24.2, "quanta of the guest's vibrations, meV": [18, 18, 18], "relaxation volume, Å³": 27.3, "strain energy of the fixed cell, eV": 0.19, "atoms around the guest (x y z from it, Å)": "Si -1.59 1.59 -1.43; Si 1.59 -1.59 -1.43; Si 1.59 1.59 -1.43; Si -1.59 -1.59 -1.43; Si 1.57 1.57 1.72; Si -1.57 -1.57 1.72; Si -1.57 1.57 1.72; Si 1.57 -1.57 1.72; Co 0.00 0.00 2.82"}}]}, "at the Co vacancy": {"lone vacancy's formation energy, eV": {"r²SCAN": 2.1, "r²SCAN+rVV10": 2.1, "PBEsol": 2.3, "RPBE": 2.07}, "solution energy, with the making of the vacancy, eV": {"from I₂ gas": {"static": {"r²SCAN": 5.71, "r²SCAN+rVV10": 5.49, "PBEsol": 5.39, "RPBE": 5.72}, "with zero-point energies": {"r²SCAN": 5.73, "r²SCAN+rVV10": 5.51, "PBEsol": 5.41, "RPBE": 5.74}}, "from HI, leaving H₂": {"static": {"r²SCAN": 5.79, "r²SCAN+rVV10": 5.56, "PBEsol": 5.48, "RPBE": 5.76}, "with zero-point energies": {"r²SCAN": 5.81, "r²SCAN+rVV10": 5.57, "PBEsol": 5.49, "RPBE": 5.78}}}, "binding energy, eV": {"static": {"r²SCAN": 2.2, "r²SCAN+rVV10": 2.17, "PBEsol": 1.94, "RPBE": 1.91}, "with zero-point energies": {"r²SCAN": 2.2, "r²SCAN+rVV10": 2.17, "PBEsol": 1.95, "RPBE": 1.91}}, "agreement": "r²SCAN, r²SCAN+rVV10, PBEsol and RPBE put the static binding energy from 1.91 to 2.20 eV, a spread of 13% of r²SCAN's value.", "log₁₀ of the vacancies per host atom that would trap half of the guests": {"100 °C": {"r²SCAN": -29.1, "r²SCAN+rVV10": -28.4, "PBEsol": -25.7, "RPBE": -25.5}, "400 °C": {"r²SCAN": -15.7, "r²SCAN+rVV10": -15.3, "PBEsol": -13.8, "RPBE": -13.9}, "800 °C": {"r²SCAN": -9.4, "r²SCAN+rVV10": -9.2, "PBEsol": -8.3, "RPBE": -8.4}}, "in r²SCAN": {"form": "The guest is on a site of Co, 0.0 Å from its centre.", "guest's nearest atoms' distances, Å": {"Si": [2.72, 2.72, 2.72, 2.72, 2.72, 2.72, 2.72, 2.72]}, "guest's Bader charge, e": -0.69, "guest's Bader volume, Å³": 24.7, "quanta of the guest's vibrations, meV": [18, 18, 18], "relaxation volume, Å³": 24.2, "strain energy of the fixed cell, eV": 0.15, "atoms around the guest (x y z from it, Å)": "Si 1.57 1.57 1.57; Si 1.57 -1.57 -1.57; Si -1.57 1.57 -1.57; Si 1.57 1.57 -1.57; Si -1.57 -1.57 1.57; Si 1.57 -1.57 1.57; Si -1.57 1.57 1.57; Si -1.57 -1.57 -1.57"}}, "at the Si vacancy": {"lone vacancy's formation energy, eV": {"r²SCAN": 2.34, "r²SCAN+rVV10": 2.45, "PBEsol": 2.59, "RPBE": 2.0}, "solution energy, with the making of the vacancy, eV": {"from I₂ gas": {"static": {"r²SCAN": 3.93, "r²SCAN+rVV10": 3.7, "PBEsol": 3.45, "RPBE": 3.99}, "with zero-point energies": {"r²SCAN": 3.96, "r²SCAN+rVV10": 3.73, "PBEsol": 3.48, "RPBE": 4.03}}, "from HI, leaving H₂": {"static": {"r²SCAN": 4.01, "r²SCAN+rVV10": 3.77, "PBEsol": 3.54, "RPBE": 4.03}, "with zero-point energies": {"r²SCAN": 4.04, "r²SCAN+rVV10": 3.8, "PBEsol": 3.57, "RPBE": 4.07}}}, "binding energy, eV": {"static": {"r²SCAN": 4.22, "r²SCAN+rVV10": 4.3, "PBEsol": 4.17, "RPBE": 3.57}, "with zero-point energies": {"r²SCAN": 4.21, "r²SCAN+rVV10": 4.29, "PBEsol": 4.17, "RPBE": 3.56}}, "agreement": "r²SCAN, r²SCAN+rVV10, PBEsol and RPBE put the static binding energy from 3.57 to 4.30 eV, a spread of 17% of r²SCAN's value.", "log₁₀ of the vacancies per host atom that would trap half of the guests": {"100 °C": {"r²SCAN": -55.9, "r²SCAN+rVV10": -56.7, "PBEsol": -55.4, "RPBE": -47.5}, "400 °C": {"r²SCAN": -30.4, "r²SCAN+rVV10": -30.8, "PBEsol": -30.1, "RPBE": -25.9}, "800 °C": {"r²SCAN": -18.5, "r²SCAN+rVV10": -18.7, "PBEsol": -18.3, "RPBE": -15.8}}, "in r²SCAN": {"form": "The guest is on a site of Si, 0.0 Å from its centre.", "guest's nearest atoms' distances, Å": {"Co": [2.36, 2.36, 2.36, 2.36], "Si": [2.83, 2.83, 2.83, 2.83, 2.83, 2.83]}, "guest's Bader charge, e": -0.05, "guest's Bader volume, Å³": 19.8, "quanta of the guest's vibrations, meV": [26, 26, 26], "relaxation volume, Å³": 12.0, "strain energy of the fixed cell, eV": 0.04, "atoms around the guest (x y z from it, Å)": "Co -1.36 -1.36 -1.36; Co -1.36 1.36 1.36; Co 1.36 -1.36 1.36; Co 1.36 1.36 -1.36; Si 2.83 0.00 0.00; Si 0.00 2.83 0.00; Si 0.00 0.00 -2.83; Si 0.00 0.00 2.83; Si 0.00 -2.83 0.00; Si -2.83 0.00 0.00"}}}, "notes_on_the_results": {"doubts": ["In the lowest interstitial at least one of the host's atoms has left its own site, which may take a high barrier. The values assume that such an atom stays near, though it may go off altogether and leave the guest with a vacancy."]}, "run_times": ["a perfect crystal, relaxed in r²SCAN in VASP, 4 runs (2 to 3 atoms): 62 to 189 s each on 32 vCPUs (AMD EPYC, Intel Xeon).", "a perfect crystal, relaxed in PBEsol in VASP, 3 runs (2 to 3 atoms): 34 to 140 s each on 32 vCPUs (AMD EPYC).", "a perfect crystal, relaxed in RPBE in VASP, 3 runs (2 to 3 atoms): 33 to 172 s each on 32 vCPUs (AMD EPYC, Intel Xeon).", "a perfect crystal, relaxed in r²SCAN+rVV10 in VASP, 3 runs (2 to 3 atoms): 77 to 237 s each on 32 vCPUs (AMD EPYC, Intel Xeon).", "a reference gas, relaxed in r²SCAN in VASP, with its vibrations, 3 runs (2 atoms): 191 to 381 s each on 16 vCPUs (AMD EPYC, Intel Xeon).", "a reference gas, relaxed in PBEsol in VASP, with its vibrations, 3 runs (2 atoms): 65 to 195 s each on 16 vCPUs (AMD EPYC).", "a reference gas, relaxed in RPBE in VASP, with its vibrations, 3 runs (2 atoms): 65 to 102 s each on 16 vCPUs (AMD EPYC).", "a reference gas, relaxed in r²SCAN+rVV10 in VASP, with its vibrations, 3 runs (2 atoms): 435 to 550 s each on 16 vCPUs (AMD EPYC, Intel Xeon).", "single points in r²SCAN and r²SCAN+rVV10 in VASP, with Bader charges by critic2, and r²SCAN's levels on the fine mesh, 11 runs (191 to 193 atoms): 5,334 to 16,202 s each on 32 vCPUs (AMD EPYC, Intel Xeon).", "a PBEsol single point in VASP, on the coarse mesh, 11 runs (191 to 193 atoms): 1,250 to 3,350 s each on 16 vCPUs (AMD EPYC, Intel Xeon).", "a RPBE single point in VASP, on the coarse mesh, 11 runs (191 to 193 atoms): 2,074 to 3,711 s each on 16 vCPUs (AMD EPYC, Intel Xeon).", "a search for forms and paths with the learned potential PET-OMat-S 1.0, which only proposes structures (193 atoms): 4,424 s on 8 vCPUs (AMD EPYC).", "a search with a learned potential, with no result as it ran out of memory, 3 runs: 47 to 182 s each on 8 vCPUs (AMD EPYC).", "a search for forms and paths with the learned potential PET-MAD-S 1.6, which only proposes structures (193 atoms): 5,520 s on 32 vCPUs (AMD EPYC).", "the choice of the next runs, with any further paths from the learned potential PET-OMat-S 1.0, 11 runs: 4 to 250 s each on 4 vCPUs (AMD EPYC, Intel Xeon).", "a r²SCAN single point in VASP, to screen a proposed structure, 91 runs (191 to 193 atoms): 1,293 to 7,142 s each on 16 vCPUs (AMD EPYC, Intel Xeon).", "a r²SCAN relaxation in VASP, with the guest's force constants, 6 runs (192 to 193 atoms): 3,581 to 13,343 s each on 32 vCPUs (AMD EPYC, Intel Xeon).", "a r²SCAN search for a saddle in VASP, with the guest's force constants and a descent to its ends, 6 runs (193 atoms): 21,069 to 34,682 s each on 32 vCPUs (AMD EPYC, Intel Xeon).", "PBEsol single points in VASP, with and without spin, 4 runs (192 to 193 atoms): 4,316 to 6,758 s each on 16 vCPUs (AMD EPYC, Intel Xeon).", "a search with a learned potential, with no result as it ran out of memory, 2 runs: 82 to 89 s each on 4 vCPUs (AMD EPYC).", "a search for single sites' forms with the learned potential PET-MAD-S 1.6, which only proposes structures, 2 runs (191 atoms): 384 to 643 s each on 16 vCPUs (Intel Xeon).", "a search for single sites' forms with the learned potential PET-OMat-S 1.0, which only proposes structures, 2 runs (191 atoms): 267 to 574 s each on 4 vCPUs (AMD EPYC).", "a r²SCAN relaxation in VASP, 2 runs (191 atoms): 3,401 to 6,177 s each on 32 vCPUs (AMD EPYC).", "a search for the guest's forms at a vacancy with the learned potential PET-OMat-S 1.0, which only proposes structures, 4 runs (192 atoms): 127 to 410 s each on 8 vCPUs (AMD EPYC, Intel Xeon).", "a search for the guest's forms at a vacancy with the learned potential PET-MAD-S 1.6, which only proposes structures, 2 runs (192 atoms): 287 to 446 s each on 32 vCPUs (AMD EPYC, Intel Xeon)."]}